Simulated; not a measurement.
{"series": "Thermal ALD on θ-CuAl₂(101) with Al(CH3)3", "what_changes": "the metal's precursor", "about": "These values are gathered from the members' own records, and the series may have further members that aren't given here. A pair of members is compared in the methods that have both. The methods disagree on it if two put it in opposite orders, each by more than any stated margin, and it's otherwise too close to tell if one is within that margin. Signs are counted likewise. A percentage is null where the mean size is within the margin. Agreement between methods doesn't show that they're right.", "quantities": [{"quantity": "the lowest temperature at which the film grows, limited or not, in K", "methods_and_checks": ["Our own mean-field simulations of thermal ALD on one face of the film, every 25 °C from 50 to 650 °C, with rate constants from plane-wave DFT: rev-vdW-DF2's structures and vibrations, and each functional's single points. Doses are 10 Pa of the precursor for 2 s and 100 Pa of each co-reactant for 10 s. optB88-vdW is close kin to rev-vdW-DF2, and RPBE has no dispersion, which can give a molecule a false barrier to landing. The model has only the film's own surface and buries free carbon only where a quantity says so, so it can miss the decomposition that ends a real window. It assumes that by-products never return, so that an uphill cycle can run, that a dose of Si or B limits itself, and that just one layer of a compound film can react in a cycle, and mixes freely. It also assumes that H and a co-reactant's own species don't crowd the precursor's, though in DFT's layers they do. Many windows rest on that, so a note gives rev-vdW-DF2's value with shared crowding where it differs. Each cycle has its own list of steps, whose choice can change a carbon-bearing precursor's growth hundreds of times, and decide whether there is any. A full layer can jam, since a step's products need their whole size in it, which can give a false lack of growth. Growth can be very sensitive to those sizes: making one residue 7% smaller cut one cycle's a hundredfold, and giving fragments that differ only in H their own sizes, in place of one, moved some onsets by over 200 K, in several functionals alike. Growth counts as the film's where it's near its composition, the precursor doesn't go on depositing with its residues, and no one foreign solid stays favoured, with over one atom a nm² of its foreign elements on the face, through all the doses (in unlimited growth, the precursor's) of the last cycle, or of most of the last ones where they swing. One usually is after some dose, so a real film may be impure. Growth doesn't count as self-limited where a longer dose of the precursor, or of a co-reactant with Al or Zn, was found to raise the deposit steeply, to several layers. All four functionals put every checked deposition from a halide, a carbonyl or RuO4 too far uphill, by about half of its enthalpy's mean size, so a lack of growth, or etching, may be false even where they agree. This model missed our pass mark against published processes (70% of each outcome right, and temperatures within 50 K, better than guessing their median and 75% in order). So did an earlier version, whose cases guided its changes. It ran at its own doses, on flat faces, and is fitted to no case, but wasn't built blind to any. Growth counted, self-limited or not, at any temperature that the paper tried, unless one foreign solid stayed favoured. The figures are rev-vdW-DF2's. Its new cases are too few for a pass. Of 6 processes that grew the metal, it grew it in 3, but all of those are just old cases with one more dose. In 6 that grew an oxide or a nitride, it grew no metal, but nothing else either. For 7 precursors, its temperatures of decomposition were a mean 219 K from the published ones (42% of the absolute temperature; +162 K with its sign), or 120 K (23%; +40 K) if their carbon can become graphite, against 85 K for guessing their median. Many of the published ones are only upper bounds, and one is disputed. On the old cases, which are no test of the changes, it grew the metal in 19 of the 24 that did (RPBE in 4, and rev-vdW-DF2 in 2 if every adsorbate crowds every other), and wrongly in 3 of the 11 that didn't. It was off by 78 K (16%; +58 K) in 18 lowest reported temperatures of growth, against 47 K for guessing, and by 267 K (50%; +255 K) in 8 of decomposition, or 126 K (24%; +37 K) with graphite, against 86 K. Temperatures outside 50 to 650 °C count as those ends, and without graphite 9 of the 15 precursors didn't decompose below 650 °C. Most of the processes that grew the metal burn the ligands of Ru, Rh or Ir, and none confirms the model's growth from a chloride, or of a silicide or an aluminide. The model also missed our pass mark on published processes for Co, Cu, Ni, Pt, W and four nitrides, with no silicide or aluminide among them. They were listed beforehand, but the model was then changed after runs on closely related cycles, and a few weren't calculated. In rev-vdW-DF2 it grew the metal in 13 of 15 that did (7 if every adsorbate crowds every other, and 4 in RPBE), though two of those were only a Cu precursor's own decomposition. The count stayed at 13 until more of nitrogen's steps were added, which made it 14, but that came after these results had been seen, so the gain is no test. It grew the metal in just 2 of 12 more that had been set aside as poorer tests. It grew a conducting nitride in 2 of 10 that did, and only from 450 °C. Of 28 that gave an oxide, another nitride or nothing, it wrongly grew the conductor in 11 (4 with that crowding), and nothing in 14. With O₂ or O₃ as the only co-reactant, all 12 processes of Co, Cu, Ni and W really gave oxides, but it gave the metal in 7. It was off by a mean 122 K (23% of the absolute temperature; +89 K with its sign) in 11 lowest reported temperatures of growth, most of all on the nitrides, against 79 K for guessing their median. In 11 temperatures of decomposition, many only bounds and none on Cu or Ni, it was off by 264 K (51%; +264 K), or 135 K (26%; +84 K) with graphite, against 66 K. Those figures count as 650 °C the 2 that didn't grow below that, and the 7 that didn't decompose (1 with graphite)."], "members": [{"member": "Cu(P(CH3)3)(acac)", "note": "None up to 923 K in rev-vdW-DF2, r²SCAN+rVV10, optB88-vdW and RPBE. The cycles already deposit from 673 K in optB88-vdW (solid C), and only the favouring of that solid keeps this from counting. How much of it would form wasn't calculated. Any metal from the precursor by itself grows at this compound face's rates, though it would soon cover the face, so such growth may be false. As the precursor lands, a ligand already lets go of much of its hold on the metal, so its binding includes that, and its first barriers aren't those of the whole molecule. Whether a search finds such a form is partly chance, and can make similar precursors' binding differ by over 2 eV. The precursor's carbon has no sink in the model's main runs, so any that stays shuts the face, and limits the growth by assumption. A lack of deposition by the precursor alone, or a window's upper end, is therefore no sign that it's stable. In the other limit, if its carbon can also become graphite with no barrier, which may be too easy, the precursor alone still stops up to 650 °C in rev-vdW-DF2. Other residues, or fragments that don't reach bare C, can still shut the face, so that is no sign of stability either. At 300 °C in r²SCAN+rVV10 the cycles don't settle, but swing, and their mean is given. Such swings need the model's uniform layer, and may not be real. Near or below the simulated amounts of Cu* and O*, DFT's layers rebuild the face or react, so their saturation is unsure, and a real face may go on reacting."}, {"member": "Cu(P(CH3)3)Cp", "note": "None up to 923 K in rev-vdW-DF2, r²SCAN+rVV10 and optB88-vdW. With shared crowding, 748 K. The cycles already deposit from 573 K in rev-vdW-DF2 (solid C), 523 K in r²SCAN+rVV10 (solid C) and 623 K in optB88-vdW (solid C), and only the favouring of that solid keeps this from counting. How much of it would form wasn't calculated. As the precursor lands, a ligand already lets go of much of its hold on the metal, so its binding includes that, and its first barriers aren't those of the whole molecule. Whether a search finds such a form is partly chance, and can make similar precursors' binding differ by over 2 eV. The precursor's carbon has no sink in the model's main runs, so any that stays shuts the face, and limits the growth by assumption. A lack of deposition by the precursor alone, or a window's upper end, is therefore no sign that it's stable. In the other limit, if its carbon can also become graphite with no barrier, which may be too easy, the precursor alone first goes on depositing at 350 °C in rev-vdW-DF2. Only bare C atoms and chains become graphite, so any other fragments can jam the face, and delay that by over 100 K. In rev-vdW-DF2 at 200 to 400 °C a dose converts or removes nearly all of the main solid in the one layer within reach, so with a deeper reach it might go on. Near or below the simulated amounts of Cu*, DFT's layers rebuild the face or react, so their saturation is unsure, and a real face may go on reacting.", "RPBE": 673.0}, {"member": "Cu(acac)2", "note": "None up to 923 K in rev-vdW-DF2, r²SCAN+rVV10, optB88-vdW and RPBE. The cycles already deposit from 598 K in rev-vdW-DF2 (solid C), 648 K in optB88-vdW (solid C) and 623 K in RPBE (solid C), and only the favouring of that solid keeps this from counting. How much of it would form wasn't calculated. Any metal from the precursor by itself grows at this compound face's rates, though it would soon cover the face, so such growth may be false. As the precursor lands, a ligand already lets go of much of its hold on the metal, so its binding includes that, and its first barriers aren't those of the whole molecule. Whether a search finds such a form is partly chance, and can make similar precursors' binding differ by over 2 eV. The precursor's carbon has no sink in the model's main runs, so any that stays shuts the face, and limits the growth by assumption. A lack of deposition by the precursor alone, or a window's upper end, is therefore no sign that it's stable. In the other limit, if its carbon can also become graphite with no barrier, which may be too easy, the precursor alone still stops up to 650 °C in rev-vdW-DF2. Other residues, or fragments that don't reach bare C, can still shut the face, so that is no sign of stability either. At 250 °C in r²SCAN+rVV10, where no growth is given, Cu starts to deposit within 200 more cycles, though perhaps not as the pure film. A functional was run so long at one temperature at most, so growth may start late at others too. At 250 and 400 °C in rev-vdW-DF2; 275 to 300 °C in r²SCAN+rVV10; 250 to 275 and 375 to 400 °C in optB88-vdW; 300 and 375 °C in RPBE the cycles don't settle, but swing, and their mean is given. Such swings need the model's uniform layer, and may not be real. Near or below the simulated amounts of Cu* and O*, DFT's layers rebuild the face or react, so their saturation is unsure, and a real face may go on reacting."}, {"member": "Cu(dmap)2", "note": "None up to 923 K in rev-vdW-DF2, r²SCAN+rVV10, optB88-vdW and RPBE. The cycles already deposit from 648 K in optB88-vdW (solid C), and only the favouring of that solid keeps this from counting. How much of it would form wasn't calculated. As the precursor lands, a ligand already lets go of much of its hold on the metal, so its binding includes that, and its first barriers aren't those of the whole molecule. Whether a search finds such a form is partly chance, and can make similar precursors' binding differ by over 2 eV. The precursor's carbon has no sink in the model's main runs, so any that stays shuts the face, and limits the growth by assumption. A lack of deposition by the precursor alone, or a window's upper end, is therefore no sign that it's stable. In the other limit, if its carbon can also become graphite with no barrier, which may be too easy, the precursor alone still stops up to 650 °C in rev-vdW-DF2. Other residues, or fragments that don't reach bare C, can still shut the face, so that is no sign of stability either. Near or below the simulated amounts of Cu*, dmap* and O*, DFT's layers rebuild the face or react, so their saturation is unsure, and a real face may go on reacting."}, {"member": "Cu(hfac)(cod)", "note": "None up to 923 K in rev-vdW-DF2, r²SCAN+rVV10, optB88-vdW and RPBE. As the precursor lands, a ligand already lets go of much of its hold on the metal, so its binding includes that, and its first barriers aren't those of the whole molecule. Whether a search finds such a form is partly chance, and can make similar precursors' binding differ by over 2 eV. The precursor's carbon has no sink in the model's main runs, so any that stays shuts the face, and limits the growth by assumption. A lack of deposition by the precursor alone, or a window's upper end, is therefore no sign that it's stable. In the other limit, if its carbon can also become graphite with no barrier, which may be too easy, the precursor alone still stops up to 650 °C in rev-vdW-DF2. Other residues, or fragments that don't reach bare C, can still shut the face, so that is no sign of stability either. Near or below the simulated amounts of F*, DFT's layers rebuild the face or react, so their saturation is unsure, and a real face may go on reacting."}, {"member": "Cu(hfac)(vtms)", "note": "None up to 923 K in rev-vdW-DF2, r²SCAN+rVV10, optB88-vdW and RPBE. As the precursor lands, a ligand already lets go of much of its hold on the metal, so its binding includes that, and its first barriers aren't those of the whole molecule. Whether a search finds such a form is partly chance, and can make similar precursors' binding differ by over 2 eV. The precursor's carbon has no sink in the model's main runs, so any that stays shuts the face, and limits the growth by assumption. A lack of deposition by the precursor alone, or a window's upper end, is therefore no sign that it's stable. In the other limit, if its carbon can also become graphite with no barrier, which may be too easy, the precursor alone still stops up to 650 °C in rev-vdW-DF2. Other residues, or fragments that don't reach bare C, can still shut the face, so that is no sign of stability either. Near or below the simulated amounts of F*, DFT's layers rebuild the face or react, so their saturation is unsure, and a real face may go on reacting."}, {"member": "Cu(hfac)2", "note": "None up to 923 K in rev-vdW-DF2, r²SCAN+rVV10, optB88-vdW and RPBE. As the precursor lands, a ligand already lets go of much of its hold on the metal, so its binding includes that, and its first barriers aren't those of the whole molecule. Whether a search finds such a form is partly chance, and can make similar precursors' binding differ by over 2 eV. The precursor's carbon has no sink in the model's main runs, so any that stays shuts the face, and limits the growth by assumption. A lack of deposition by the precursor alone, or a window's upper end, is therefore no sign that it's stable. In the other limit, if its carbon can also become graphite with no barrier, which may be too easy, the precursor alone still stops up to 650 °C in rev-vdW-DF2. Other residues, or fragments that don't reach bare C, can still shut the face, so that is no sign of stability either. Near or below the simulated amounts of F*, DFT's layers rebuild the face or react, so their saturation is unsure, and a real face may go on reacting."}, {"member": "[Cu(Me-amd)]2", "note": "None up to 923 K in rev-vdW-DF2, r²SCAN+rVV10, optB88-vdW and RPBE. The cycles already deposit from 698 K in optB88-vdW (solid C), and only the favouring of that solid keeps this from counting. How much of it would form wasn't calculated. Any metal from the precursor by itself grows at this compound face's rates, though it would soon cover the face, so such growth may be false. As the precursor lands, a ligand already lets go of much of its hold on the metal, so its binding includes that, and its first barriers aren't those of the whole molecule. Whether a search finds such a form is partly chance, and can make similar precursors' binding differ by over 2 eV. The precursor's carbon has no sink in the model's main runs, so any that stays shuts the face, and limits the growth by assumption. A lack of deposition by the precursor alone, or a window's upper end, is therefore no sign that it's stable. In the other limit, if its carbon can also become graphite with no barrier, which may be too easy, the precursor alone first goes on depositing at 400 °C in rev-vdW-DF2. Only bare C atoms and chains become graphite, so any other fragments can jam the face, and delay that by over 100 K. Growth counts as self-limited at 300 °C in RPBE, though it's unlimited at a lower temperature. Only thresholds tell the two apart, so it may still rise in step with the dose. At 100 °C in rev-vdW-DF2, where no growth is given, Cu starts to deposit within 200 more cycles, though perhaps not as the pure film. A functional was run so long at one temperature at most, so growth may start late at others too. At 325 °C in rev-vdW-DF2; 250 °C in optB88-vdW the cycles don't settle, but swing, and their mean is given. Such swings need the model's uniform layer, and may not be real. In rev-vdW-DF2 at 300 to 350 and 400 °C a dose converts or removes nearly all of the main solid in the one layer within reach, so with a deeper reach it might go on. Near or below the simulated amounts of Cu*, Me-amd*, C* and N*, DFT's layers rebuild the face or react, so their saturation is unsure, and a real face may go on reacting."}, {"member": "[Cu(iPr-amd)]2", "note": "None up to 923 K in rev-vdW-DF2, r²SCAN+rVV10, optB88-vdW and RPBE. With shared crowding, 698 K. The cycles already deposit from 623 K in rev-vdW-DF2 (solid AlN) and 623 K in RPBE (solid AlN), and only the favouring of that solid keeps this from counting. How much of it would form wasn't calculated. Any metal from the precursor by itself grows at this compound face's rates, though it would soon cover the face, so such growth may be false. As the precursor lands, a ligand already lets go of much of its hold on the metal, so its binding includes that, and its first barriers aren't those of the whole molecule. Whether a search finds such a form is partly chance, and can make similar precursors' binding differ by over 2 eV. The precursor's carbon has no sink in the model's main runs, so any that stays shuts the face, and limits the growth by assumption. A lack of deposition by the precursor alone, or a window's upper end, is therefore no sign that it's stable. In the other limit, if its carbon can also become graphite with no barrier, which may be too easy, the precursor alone first goes on depositing at 400 °C in rev-vdW-DF2. Only bare C atoms and chains become graphite, so any other fragments can jam the face, and delay that by over 100 K. Growth counts as self-limited at 275 °C in RPBE, though it's unlimited at a lower temperature. Only thresholds tell the two apart, so it may still rise in step with the dose. At 225 and 300 °C in rev-vdW-DF2 the cycles don't settle, but swing, and their mean is given. Such swings need the model's uniform layer, and may not be real. In rev-vdW-DF2 at 300 and 350 to 400 °C a dose converts or removes nearly all of the main solid in the one layer within reach, so with a deeper reach it might go on. Near or below the simulated amounts of Cu*, C* and N*, DFT's layers rebuild the face or react, so their saturation is unsure, and a real face may go on reacting."}, {"member": "[CuCl]3", "note": "With shared crowding, none. For this halide the functionals may err downhill. rev-vdW-DF2's enthalpy of 1/4 [CuCl]4(g) → Cu(s) + 1/2 Cl2(g) at 25 °C is 0.72 eV, 28% under ωB97M-V's 1.00 (which uses the metal's measured sublimation), and optB88-vdW's is near it. So their growth, above all by the precursor alone, may be false or begin too cold. Any metal from the precursor by itself grows at this compound face's rates, though it would soon cover the face, so such growth may be false. In rev-vdW-DF2 CuCl's dose is over 10,000 times its vapour pressure at 50 °C, so it would probably just condense there. The model doesn't let it, so any growth there may be false. At 225 °C in r²SCAN+rVV10 the cycles don't settle, but swing, and their mean is given. Such swings need the model's uniform layer, and may not be real. In rev-vdW-DF2 at 200 to 400 °C a dose converts or removes nearly all of the main solid in the one layer within reach, so with a deeper reach it might go on. Near or below the simulated amounts of Cu*, C* and Cl*, DFT's layers rebuild the face or react, so their saturation is unsure, and a real face may go on reacting.", "rev-vdW-DF2": 573.0, "r²SCAN+rVV10": 523.0, "optB88-vdW": 623.0, "RPBE": 698.0}, {"member": "[CuI]3", "note": "None up to 923 K in rev-vdW-DF2, r²SCAN+rVV10 and optB88-vdW. The cycles already deposit from 923 K in rev-vdW-DF2 (solid C) and 798 K in r²SCAN+rVV10 (solid C), and only the favouring of that solid keeps this from counting. How much of it would form wasn't calculated. For this halide the functionals may err downhill. rev-vdW-DF2's enthalpy of 1/4 [CuI]4(g) → Cu(s) + 1/2 I2(g) at 25 °C is 0.16 eV, 62% under ωB97M-V's 0.42 (which uses the metal's measured sublimation), and optB88-vdW's is near it. So their growth, above all by the precursor alone, may be false or begin too cold. Any metal from the precursor by itself grows at this compound face's rates, though it would soon cover the face, so such growth may be false. In rev-vdW-DF2 CuI's dose is over 10,000 times its vapour pressure at 50 to 175 °C, so it would probably just condense there. The model doesn't let it, so any growth there may be false. Near or below the simulated amounts of Cu* and I*, DFT's layers rebuild the face or react, so their saturation is unsure, and a real face may go on reacting.", "RPBE": 698.0}]}, {"quantity": "the lowest temperature at which the precursor by itself goes on depositing its metal, or a carbide, nitride, oxide or phosphide of it, in K", "methods_and_checks": ["Our own mean-field simulations of thermal ALD on one face of the film, every 25 °C from 50 to 650 °C, with rate constants from plane-wave DFT: rev-vdW-DF2's structures and vibrations, and each functional's single points. Doses are 10 Pa of the precursor for 2 s and 100 Pa of each co-reactant for 10 s. optB88-vdW is close kin to rev-vdW-DF2, and RPBE has no dispersion, which can give a molecule a false barrier to landing. The model has only the film's own surface and buries free carbon only where a quantity says so, so it can miss the decomposition that ends a real window. It assumes that by-products never return, so that an uphill cycle can run, that a dose of Si or B limits itself, and that just one layer of a compound film can react in a cycle, and mixes freely. It also assumes that H and a co-reactant's own species don't crowd the precursor's, though in DFT's layers they do. Many windows rest on that, so a note gives rev-vdW-DF2's value with shared crowding where it differs. Each cycle has its own list of steps, whose choice can change a carbon-bearing precursor's growth hundreds of times, and decide whether there is any. A full layer can jam, since a step's products need their whole size in it, which can give a false lack of growth. Growth can be very sensitive to those sizes: making one residue 7% smaller cut one cycle's a hundredfold, and giving fragments that differ only in H their own sizes, in place of one, moved some onsets by over 200 K, in several functionals alike. Growth counts as the film's where it's near its composition, the precursor doesn't go on depositing with its residues, and no one foreign solid stays favoured, with over one atom a nm² of its foreign elements on the face, through all the doses (in unlimited growth, the precursor's) of the last cycle, or of most of the last ones where they swing. One usually is after some dose, so a real film may be impure. Growth doesn't count as self-limited where a longer dose of the precursor, or of a co-reactant with Al or Zn, was found to raise the deposit steeply, to several layers. All four functionals put every checked deposition from a halide, a carbonyl or RuO4 too far uphill, by about half of its enthalpy's mean size, so a lack of growth, or etching, may be false even where they agree. This model missed our pass mark against published processes (70% of each outcome right, and temperatures within 50 K, better than guessing their median and 75% in order). So did an earlier version, whose cases guided its changes. It ran at its own doses, on flat faces, and is fitted to no case, but wasn't built blind to any. Growth counted, self-limited or not, at any temperature that the paper tried, unless one foreign solid stayed favoured. The figures are rev-vdW-DF2's. Its new cases are too few for a pass. Of 6 processes that grew the metal, it grew it in 3, but all of those are just old cases with one more dose. In 6 that grew an oxide or a nitride, it grew no metal, but nothing else either. For 7 precursors, its temperatures of decomposition were a mean 219 K from the published ones (42% of the absolute temperature; +162 K with its sign), or 120 K (23%; +40 K) if their carbon can become graphite, against 85 K for guessing their median. Many of the published ones are only upper bounds, and one is disputed. On the old cases, which are no test of the changes, it grew the metal in 19 of the 24 that did (RPBE in 4, and rev-vdW-DF2 in 2 if every adsorbate crowds every other), and wrongly in 3 of the 11 that didn't. It was off by 78 K (16%; +58 K) in 18 lowest reported temperatures of growth, against 47 K for guessing, and by 267 K (50%; +255 K) in 8 of decomposition, or 126 K (24%; +37 K) with graphite, against 86 K. Temperatures outside 50 to 650 °C count as those ends, and without graphite 9 of the 15 precursors didn't decompose below 650 °C. Most of the processes that grew the metal burn the ligands of Ru, Rh or Ir, and none confirms the model's growth from a chloride, or of a silicide or an aluminide. The model also missed our pass mark on published processes for Co, Cu, Ni, Pt, W and four nitrides, with no silicide or aluminide among them. They were listed beforehand, but the model was then changed after runs on closely related cycles, and a few weren't calculated. In rev-vdW-DF2 it grew the metal in 13 of 15 that did (7 if every adsorbate crowds every other, and 4 in RPBE), though two of those were only a Cu precursor's own decomposition. The count stayed at 13 until more of nitrogen's steps were added, which made it 14, but that came after these results had been seen, so the gain is no test. It grew the metal in just 2 of 12 more that had been set aside as poorer tests. It grew a conducting nitride in 2 of 10 that did, and only from 450 °C. Of 28 that gave an oxide, another nitride or nothing, it wrongly grew the conductor in 11 (4 with that crowding), and nothing in 14. With O₂ or O₃ as the only co-reactant, all 12 processes of Co, Cu, Ni and W really gave oxides, but it gave the metal in 7. It was off by a mean 122 K (23% of the absolute temperature; +89 K with its sign) in 11 lowest reported temperatures of growth, most of all on the nitrides, against 79 K for guessing their median. In 11 temperatures of decomposition, many only bounds and none on Cu or Ni, it was off by 264 K (51%; +264 K), or 135 K (26%; +84 K) with graphite, against 66 K. Those figures count as 650 °C the 2 that didn't grow below that, and the 7 that didn't decompose (1 with graphite)."], "members": [{"member": "Cu(P(CH3)3)(acac)", "note": "With shared crowding, 923 K. Any metal from the precursor by itself grows at this compound face's rates, though it would soon cover the face, so such growth may be false. As the precursor lands, a ligand already lets go of much of its hold on the metal, so its binding includes that, and its first barriers aren't those of the whole molecule. Whether a search finds such a form is partly chance, and can make similar precursors' binding differ by over 2 eV. The precursor's carbon has no sink in the model's main runs, so any that stays shuts the face, and limits the growth by assumption. A lack of deposition by the precursor alone, or a window's upper end, is therefore no sign that it's stable. In the other limit, if its carbon can also become graphite with no barrier, which may be too easy, the precursor alone still stops up to 650 °C in rev-vdW-DF2. Other residues, or fragments that don't reach bare C, can still shut the face, so that is no sign of stability either. Near or below the simulated amounts of Cu* and O*, DFT's layers rebuild the face or react, so their saturation is unsure, and a real face may go on reacting.", "rev-vdW-DF2": 848.0, "r²SCAN+rVV10": 923.0, "optB88-vdW": 873.0, "RPBE": 873.0}, {"member": "Cu(P(CH3)3)Cp", "note": "No temperature can be given in rev-vdW-DF2, r²SCAN+rVV10, optB88-vdW and RPBE. As the precursor lands, a ligand already lets go of much of its hold on the metal, so its binding includes that, and its first barriers aren't those of the whole molecule. Whether a search finds such a form is partly chance, and can make similar precursors' binding differ by over 2 eV. The precursor's carbon has no sink in the model's main runs, so any that stays shuts the face, and limits the growth by assumption. A lack of deposition by the precursor alone, or a window's upper end, is therefore no sign that it's stable. In the other limit, if its carbon can also become graphite with no barrier, which may be too easy, the precursor alone first goes on depositing at 350 °C in rev-vdW-DF2. Only bare C atoms and chains become graphite, so any other fragments can jam the face, and delay that by over 100 K. Near or below the simulated amounts of Cu*, DFT's layers rebuild the face or react, so their saturation is unsure, and a real face may go on reacting."}, {"member": "Cu(acac)2", "note": "No temperature can be given in r²SCAN+rVV10. With shared crowding, none. Any metal from the precursor by itself grows at this compound face's rates, though it would soon cover the face, so such growth may be false. As the precursor lands, a ligand already lets go of much of its hold on the metal, so its binding includes that, and its first barriers aren't those of the whole molecule. Whether a search finds such a form is partly chance, and can make similar precursors' binding differ by over 2 eV. The precursor's carbon has no sink in the model's main runs, so any that stays shuts the face, and limits the growth by assumption. A lack of deposition by the precursor alone, or a window's upper end, is therefore no sign that it's stable. In the other limit, if its carbon can also become graphite with no barrier, which may be too easy, the precursor alone still stops up to 650 °C in rev-vdW-DF2. Other residues, or fragments that don't reach bare C, can still shut the face, so that is no sign of stability either. Near or below the simulated amounts of Cu* and O*, DFT's layers rebuild the face or react, so their saturation is unsure, and a real face may go on reacting.", "rev-vdW-DF2": 873.0, "optB88-vdW": 898.0, "RPBE": 873.0}, {"member": "Cu(dmap)2", "note": "No temperature can be given in rev-vdW-DF2, r²SCAN+rVV10, optB88-vdW and RPBE. As the precursor lands, a ligand already lets go of much of its hold on the metal, so its binding includes that, and its first barriers aren't those of the whole molecule. Whether a search finds such a form is partly chance, and can make similar precursors' binding differ by over 2 eV. The precursor's carbon has no sink in the model's main runs, so any that stays shuts the face, and limits the growth by assumption. A lack of deposition by the precursor alone, or a window's upper end, is therefore no sign that it's stable. In the other limit, if its carbon can also become graphite with no barrier, which may be too easy, the precursor alone still stops up to 650 °C in rev-vdW-DF2. Other residues, or fragments that don't reach bare C, can still shut the face, so that is no sign of stability either. Near or below the simulated amounts of Cu*, dmap* and O*, DFT's layers rebuild the face or react, so their saturation is unsure, and a real face may go on reacting."}, {"member": "Cu(hfac)(cod)", "note": "No temperature can be given in rev-vdW-DF2, r²SCAN+rVV10, optB88-vdW and RPBE. As the precursor lands, a ligand already lets go of much of its hold on the metal, so its binding includes that, and its first barriers aren't those of the whole molecule. Whether a search finds such a form is partly chance, and can make similar precursors' binding differ by over 2 eV. The precursor's carbon has no sink in the model's main runs, so any that stays shuts the face, and limits the growth by assumption. A lack of deposition by the precursor alone, or a window's upper end, is therefore no sign that it's stable. In the other limit, if its carbon can also become graphite with no barrier, which may be too easy, the precursor alone still stops up to 650 °C in rev-vdW-DF2. Other residues, or fragments that don't reach bare C, can still shut the face, so that is no sign of stability either. Near or below the simulated amounts of F*, DFT's layers rebuild the face or react, so their saturation is unsure, and a real face may go on reacting."}, {"member": "Cu(hfac)(vtms)", "note": "No temperature can be given in rev-vdW-DF2, r²SCAN+rVV10, optB88-vdW and RPBE. As the precursor lands, a ligand already lets go of much of its hold on the metal, so its binding includes that, and its first barriers aren't those of the whole molecule. Whether a search finds such a form is partly chance, and can make similar precursors' binding differ by over 2 eV. The precursor's carbon has no sink in the model's main runs, so any that stays shuts the face, and limits the growth by assumption. A lack of deposition by the precursor alone, or a window's upper end, is therefore no sign that it's stable. In the other limit, if its carbon can also become graphite with no barrier, which may be too easy, the precursor alone still stops up to 650 °C in rev-vdW-DF2. Other residues, or fragments that don't reach bare C, can still shut the face, so that is no sign of stability either. Near or below the simulated amounts of F*, DFT's layers rebuild the face or react, so their saturation is unsure, and a real face may go on reacting."}, {"member": "Cu(hfac)2", "note": "No temperature can be given in rev-vdW-DF2, r²SCAN+rVV10, optB88-vdW and RPBE. As the precursor lands, a ligand already lets go of much of its hold on the metal, so its binding includes that, and its first barriers aren't those of the whole molecule. Whether a search finds such a form is partly chance, and can make similar precursors' binding differ by over 2 eV. The precursor's carbon has no sink in the model's main runs, so any that stays shuts the face, and limits the growth by assumption. A lack of deposition by the precursor alone, or a window's upper end, is therefore no sign that it's stable. In the other limit, if its carbon can also become graphite with no barrier, which may be too easy, the precursor alone still stops up to 650 °C in rev-vdW-DF2. Other residues, or fragments that don't reach bare C, can still shut the face, so that is no sign of stability either. Near or below the simulated amounts of F*, DFT's layers rebuild the face or react, so their saturation is unsure, and a real face may go on reacting."}, {"member": "[Cu(Me-amd)]2", "note": "With shared crowding, 523 K. Any metal from the precursor by itself grows at this compound face's rates, though it would soon cover the face, so such growth may be false. As the precursor lands, a ligand already lets go of much of its hold on the metal, so its binding includes that, and its first barriers aren't those of the whole molecule. Whether a search finds such a form is partly chance, and can make similar precursors' binding differ by over 2 eV. The precursor's carbon has no sink in the model's main runs, so any that stays shuts the face, and limits the growth by assumption. A lack of deposition by the precursor alone, or a window's upper end, is therefore no sign that it's stable. In the other limit, if its carbon can also become graphite with no barrier, which may be too easy, the precursor alone first goes on depositing at 400 °C in rev-vdW-DF2. Only bare C atoms and chains become graphite, so any other fragments can jam the face, and delay that by over 100 K. Near or below the simulated amounts of Cu*, Me-amd*, C* and N*, DFT's layers rebuild the face or react, so their saturation is unsure, and a real face may go on reacting.", "rev-vdW-DF2": 673.0, "r²SCAN+rVV10": 723.0, "optB88-vdW": 423.0, "RPBE": 523.0}, {"member": "[Cu(iPr-amd)]2", "note": "With shared crowding, 648 K. Any metal from the precursor by itself grows at this compound face's rates, though it would soon cover the face, so such growth may be false. As the precursor lands, a ligand already lets go of much of its hold on the metal, so its binding includes that, and its first barriers aren't those of the whole molecule. Whether a search finds such a form is partly chance, and can make similar precursors' binding differ by over 2 eV. The precursor's carbon has no sink in the model's main runs, so any that stays shuts the face, and limits the growth by assumption. A lack of deposition by the precursor alone, or a window's upper end, is therefore no sign that it's stable. In the other limit, if its carbon can also become graphite with no barrier, which may be too easy, the precursor alone first goes on depositing at 400 °C in rev-vdW-DF2. Only bare C atoms and chains become graphite, so any other fragments can jam the face, and delay that by over 100 K. Near or below the simulated amounts of Cu*, C* and N*, DFT's layers rebuild the face or react, so their saturation is unsure, and a real face may go on reacting.", "rev-vdW-DF2": 598.0, "r²SCAN+rVV10": 498.0, "optB88-vdW": 623.0, "RPBE": 523.0}, {"member": "[CuCl]3", "note": "None up to 923 K in RPBE. For this halide the functionals may err downhill. rev-vdW-DF2's enthalpy of 1/4 [CuCl]4(g) → Cu(s) + 1/2 Cl2(g) at 25 °C is 0.72 eV, 28% under ωB97M-V's 1.00 (which uses the metal's measured sublimation), and optB88-vdW's is near it. So their growth, above all by the precursor alone, may be false or begin too cold. Any metal from the precursor by itself grows at this compound face's rates, though it would soon cover the face, so such growth may be false. In rev-vdW-DF2 CuCl's dose is over 10,000 times its vapour pressure at 50 °C, so it would probably just condense there. The model doesn't let it, so any growth there may be false. Near or below the simulated amounts of Cu* and Cl*, DFT's layers rebuild the face or react, so their saturation is unsure, and a real face may go on reacting.", "rev-vdW-DF2": 748.0, "r²SCAN+rVV10": 798.0, "optB88-vdW": 798.0}, {"member": "[CuI]3", "note": "Perhaps lower in rev-vdW-DF2 and r²SCAN+rVV10. For this halide the functionals may err downhill. rev-vdW-DF2's enthalpy of 1/4 [CuI]4(g) → Cu(s) + 1/2 I2(g) at 25 °C is 0.16 eV, 62% under ωB97M-V's 0.42 (which uses the metal's measured sublimation), and optB88-vdW's is near it. So their growth, above all by the precursor alone, may be false or begin too cold. Any metal from the precursor by itself grows at this compound face's rates, though it would soon cover the face, so such growth may be false. In rev-vdW-DF2 CuI's dose is over 10,000 times its vapour pressure at 50 to 175 °C, so it would probably just condense there. The model doesn't let it, so any growth there may be false. Near or below the simulated amounts of Cu* and I*, DFT's layers rebuild the face or react, so their saturation is unsure, and a real face may go on reacting.", "rev-vdW-DF2": 323.0, "r²SCAN+rVV10": 323.0, "optB88-vdW": 348.0, "RPBE": 498.0}], "agreement": {"margin": 25.0, "all methods but RPBE": {"on_each_member's_sign": {"agree": 6, "disagree": 0}, "on_each_pair's_order": {"agree": 13, "disagree": 1, "too_close_to_tell": 1}}, "all methods": {"on_each_member's_sign": {"agree": 6, "disagree": 0}, "on_each_pair's_order": {"agree": 11, "disagree": 1, "too_close_to_tell": 3}}, "optB88-vdW against rev-vdW-DF2": {"on_each_member's_sign": {"agree": 6, "disagree": 0}, "on_each_pair's_order": {"agree": 13, "disagree": 1, "too_close_to_tell": 1}, "mean_difference": -16.7, "mean_absolute_difference_as_percent_of_the_mean_size": 9.8, "mean_absolute_difference_in_changes_between_members_as_percent_of_their_mean_size": 42.0}, "r²SCAN+rVV10 against rev-vdW-DF2": {"on_each_member's_sign": {"agree": 5, "disagree": 0}, "on_each_pair's_order": {"agree": 10, "disagree": 0}, "mean_difference": 15.0, "mean_absolute_difference_as_percent_of_the_mean_size": 8.6, "mean_absolute_difference_in_changes_between_members_as_percent_of_their_mean_size": 33.3}, "RPBE against rev-vdW-DF2": {"on_each_member's_sign": {"agree": 5, "disagree": 0}, "on_each_pair's_order": {"agree": 6, "disagree": 0, "too_close_to_tell": 4}, "mean_difference": -5.0, "mean_absolute_difference_as_percent_of_the_mean_size": 12.8, "mean_absolute_difference_in_changes_between_members_as_percent_of_their_mean_size": 55.6}}}, {"quantity": "the lowest temperature at which one dose of the precursor by itself leaves a C atom a nm² in broken ligands, in K", "methods_and_checks": ["Our own mean-field simulations of thermal ALD on one face of the film, every 25 °C from 50 to 650 °C, with rate constants from plane-wave DFT: rev-vdW-DF2's structures and vibrations, and each functional's single points. Doses are 10 Pa of the precursor for 2 s and 100 Pa of each co-reactant for 10 s. optB88-vdW is close kin to rev-vdW-DF2, and RPBE has no dispersion, which can give a molecule a false barrier to landing. The model has only the film's own surface and buries free carbon only where a quantity says so, so it can miss the decomposition that ends a real window. It assumes that by-products never return, so that an uphill cycle can run, that a dose of Si or B limits itself, and that just one layer of a compound film can react in a cycle, and mixes freely. It also assumes that H and a co-reactant's own species don't crowd the precursor's, though in DFT's layers they do. Many windows rest on that, so a note gives rev-vdW-DF2's value with shared crowding where it differs. Each cycle has its own list of steps, whose choice can change a carbon-bearing precursor's growth hundreds of times, and decide whether there is any. A full layer can jam, since a step's products need their whole size in it, which can give a false lack of growth. Growth can be very sensitive to those sizes: making one residue 7% smaller cut one cycle's a hundredfold, and giving fragments that differ only in H their own sizes, in place of one, moved some onsets by over 200 K, in several functionals alike. Growth counts as the film's where it's near its composition, the precursor doesn't go on depositing with its residues, and no one foreign solid stays favoured, with over one atom a nm² of its foreign elements on the face, through all the doses (in unlimited growth, the precursor's) of the last cycle, or of most of the last ones where they swing. One usually is after some dose, so a real film may be impure. Growth doesn't count as self-limited where a longer dose of the precursor, or of a co-reactant with Al or Zn, was found to raise the deposit steeply, to several layers. All four functionals put every checked deposition from a halide, a carbonyl or RuO4 too far uphill, by about half of its enthalpy's mean size, so a lack of growth, or etching, may be false even where they agree. This model missed our pass mark against published processes (70% of each outcome right, and temperatures within 50 K, better than guessing their median and 75% in order). So did an earlier version, whose cases guided its changes. It ran at its own doses, on flat faces, and is fitted to no case, but wasn't built blind to any. Growth counted, self-limited or not, at any temperature that the paper tried, unless one foreign solid stayed favoured. The figures are rev-vdW-DF2's. Its new cases are too few for a pass. Of 6 processes that grew the metal, it grew it in 3, but all of those are just old cases with one more dose. In 6 that grew an oxide or a nitride, it grew no metal, but nothing else either. For 7 precursors, its temperatures of decomposition were a mean 219 K from the published ones (42% of the absolute temperature; +162 K with its sign), or 120 K (23%; +40 K) if their carbon can become graphite, against 85 K for guessing their median. Many of the published ones are only upper bounds, and one is disputed. On the old cases, which are no test of the changes, it grew the metal in 19 of the 24 that did (RPBE in 4, and rev-vdW-DF2 in 2 if every adsorbate crowds every other), and wrongly in 3 of the 11 that didn't. It was off by 78 K (16%; +58 K) in 18 lowest reported temperatures of growth, against 47 K for guessing, and by 267 K (50%; +255 K) in 8 of decomposition, or 126 K (24%; +37 K) with graphite, against 86 K. Temperatures outside 50 to 650 °C count as those ends, and without graphite 9 of the 15 precursors didn't decompose below 650 °C. Most of the processes that grew the metal burn the ligands of Ru, Rh or Ir, and none confirms the model's growth from a chloride, or of a silicide or an aluminide. The model also missed our pass mark on published processes for Co, Cu, Ni, Pt, W and four nitrides, with no silicide or aluminide among them. They were listed beforehand, but the model was then changed after runs on closely related cycles, and a few weren't calculated. In rev-vdW-DF2 it grew the metal in 13 of 15 that did (7 if every adsorbate crowds every other, and 4 in RPBE), though two of those were only a Cu precursor's own decomposition. The count stayed at 13 until more of nitrogen's steps were added, which made it 14, but that came after these results had been seen, so the gain is no test. It grew the metal in just 2 of 12 more that had been set aside as poorer tests. It grew a conducting nitride in 2 of 10 that did, and only from 450 °C. Of 28 that gave an oxide, another nitride or nothing, it wrongly grew the conductor in 11 (4 with that crowding), and nothing in 14. With O₂ or O₃ as the only co-reactant, all 12 processes of Co, Cu, Ni and W really gave oxides, but it gave the metal in 7. It was off by a mean 122 K (23% of the absolute temperature; +89 K with its sign) in 11 lowest reported temperatures of growth, most of all on the nitrides, against 79 K for guessing their median. In 11 temperatures of decomposition, many only bounds and none on Cu or Ni, it was off by 264 K (51%; +264 K), or 135 K (26%; +84 K) with graphite, against 66 K. Those figures count as 650 °C the 2 that didn't grow below that, and the 7 that didn't decompose (1 with graphite)."], "members": [{"member": "Cu(P(CH3)3)(acac)", "note": "Perhaps lower in rev-vdW-DF2, r²SCAN+rVV10 and optB88-vdW. Any metal from the precursor by itself grows at this compound face's rates, though it would soon cover the face, so such growth may be false. As the precursor lands, a ligand already lets go of much of its hold on the metal, so its binding includes that, and its first barriers aren't those of the whole molecule. Whether a search finds such a form is partly chance, and can make similar precursors' binding differ by over 2 eV. The precursor's carbon has no sink in the model's main runs, so any that stays shuts the face, and limits the growth by assumption. A lack of deposition by the precursor alone, or a window's upper end, is therefore no sign that it's stable. In the other limit, if its carbon can also become graphite with no barrier, which may be too easy, the precursor alone still stops up to 650 °C in rev-vdW-DF2. Other residues, or fragments that don't reach bare C, can still shut the face, so that is no sign of stability either. Near or below the simulated amounts of Cu* and O*, DFT's layers rebuild the face or react, so their saturation is unsure, and a real face may go on reacting.", "rev-vdW-DF2": 323.0, "r²SCAN+rVV10": 323.0, "optB88-vdW": 323.0, "RPBE": 373.0}, {"member": "Cu(P(CH3)3)Cp", "note": "As the precursor lands, a ligand already lets go of much of its hold on the metal, so its binding includes that, and its first barriers aren't those of the whole molecule. Whether a search finds such a form is partly chance, and can make similar precursors' binding differ by over 2 eV. The precursor's carbon has no sink in the model's main runs, so any that stays shuts the face, and limits the growth by assumption. A lack of deposition by the precursor alone, or a window's upper end, is therefore no sign that it's stable. In the other limit, if its carbon can also become graphite with no barrier, which may be too easy, the precursor alone first goes on depositing at 350 °C in rev-vdW-DF2. Only bare C atoms and chains become graphite, so any other fragments can jam the face, and delay that by over 100 K. Near or below the simulated amounts of Cu*, DFT's layers rebuild the face or react, so their saturation is unsure, and a real face may go on reacting.", "rev-vdW-DF2": 448.0, "r²SCAN+rVV10": 448.0, "optB88-vdW": 473.0, "RPBE": 448.0}, {"member": "Cu(acac)2", "note": "Perhaps lower in rev-vdW-DF2, r²SCAN+rVV10 and optB88-vdW. Any metal from the precursor by itself grows at this compound face's rates, though it would soon cover the face, so such growth may be false. As the precursor lands, a ligand already lets go of much of its hold on the metal, so its binding includes that, and its first barriers aren't those of the whole molecule. Whether a search finds such a form is partly chance, and can make similar precursors' binding differ by over 2 eV. The precursor's carbon has no sink in the model's main runs, so any that stays shuts the face, and limits the growth by assumption. A lack of deposition by the precursor alone, or a window's upper end, is therefore no sign that it's stable. In the other limit, if its carbon can also become graphite with no barrier, which may be too easy, the precursor alone still stops up to 650 °C in rev-vdW-DF2. Other residues, or fragments that don't reach bare C, can still shut the face, so that is no sign of stability either. Near or below the simulated amounts of Cu* and O*, DFT's layers rebuild the face or react, so their saturation is unsure, and a real face may go on reacting.", "rev-vdW-DF2": 323.0, "r²SCAN+rVV10": 323.0, "optB88-vdW": 323.0, "RPBE": 373.0}, {"member": "Cu(dmap)2", "note": "None up to 923 K in RPBE. With shared crowding, none. As the precursor lands, a ligand already lets go of much of its hold on the metal, so its binding includes that, and its first barriers aren't those of the whole molecule. Whether a search finds such a form is partly chance, and can make similar precursors' binding differ by over 2 eV. The precursor's carbon has no sink in the model's main runs, so any that stays shuts the face, and limits the growth by assumption. A lack of deposition by the precursor alone, or a window's upper end, is therefore no sign that it's stable. In the other limit, if its carbon can also become graphite with no barrier, which may be too easy, the precursor alone still stops up to 650 °C in rev-vdW-DF2. Other residues, or fragments that don't reach bare C, can still shut the face, so that is no sign of stability either. Near or below the simulated amounts of Cu*, dmap* and O*, DFT's layers rebuild the face or react, so their saturation is unsure, and a real face may go on reacting.", "rev-vdW-DF2": 423.0, "r²SCAN+rVV10": 423.0, "optB88-vdW": 398.0}, {"member": "Cu(hfac)(cod)", "note": "Perhaps lower in rev-vdW-DF2, r²SCAN+rVV10, optB88-vdW and RPBE. As the precursor lands, a ligand already lets go of much of its hold on the metal, so its binding includes that, and its first barriers aren't those of the whole molecule. Whether a search finds such a form is partly chance, and can make similar precursors' binding differ by over 2 eV. The precursor's carbon has no sink in the model's main runs, so any that stays shuts the face, and limits the growth by assumption. A lack of deposition by the precursor alone, or a window's upper end, is therefore no sign that it's stable. In the other limit, if its carbon can also become graphite with no barrier, which may be too easy, the precursor alone still stops up to 650 °C in rev-vdW-DF2. Other residues, or fragments that don't reach bare C, can still shut the face, so that is no sign of stability either. Near or below the simulated amounts of F*, DFT's layers rebuild the face or react, so their saturation is unsure, and a real face may go on reacting.", "rev-vdW-DF2": 323.0, "r²SCAN+rVV10": 323.0, "optB88-vdW": 323.0, "RPBE": 323.0}, {"member": "Cu(hfac)(vtms)", "note": "Perhaps lower in rev-vdW-DF2, r²SCAN+rVV10, optB88-vdW and RPBE. As the precursor lands, a ligand already lets go of much of its hold on the metal, so its binding includes that, and its first barriers aren't those of the whole molecule. Whether a search finds such a form is partly chance, and can make similar precursors' binding differ by over 2 eV. The precursor's carbon has no sink in the model's main runs, so any that stays shuts the face, and limits the growth by assumption. A lack of deposition by the precursor alone, or a window's upper end, is therefore no sign that it's stable. In the other limit, if its carbon can also become graphite with no barrier, which may be too easy, the precursor alone still stops up to 650 °C in rev-vdW-DF2. Other residues, or fragments that don't reach bare C, can still shut the face, so that is no sign of stability either. Near or below the simulated amounts of F*, DFT's layers rebuild the face or react, so their saturation is unsure, and a real face may go on reacting.", "rev-vdW-DF2": 323.0, "r²SCAN+rVV10": 323.0, "optB88-vdW": 323.0, "RPBE": 323.0}, {"member": "Cu(hfac)2", "note": "Perhaps lower in rev-vdW-DF2, r²SCAN+rVV10, optB88-vdW and RPBE. As the precursor lands, a ligand already lets go of much of its hold on the metal, so its binding includes that, and its first barriers aren't those of the whole molecule. Whether a search finds such a form is partly chance, and can make similar precursors' binding differ by over 2 eV. The precursor's carbon has no sink in the model's main runs, so any that stays shuts the face, and limits the growth by assumption. A lack of deposition by the precursor alone, or a window's upper end, is therefore no sign that it's stable. In the other limit, if its carbon can also become graphite with no barrier, which may be too easy, the precursor alone still stops up to 650 °C in rev-vdW-DF2. Other residues, or fragments that don't reach bare C, can still shut the face, so that is no sign of stability either. Near or below the simulated amounts of F*, DFT's layers rebuild the face or react, so their saturation is unsure, and a real face may go on reacting.", "rev-vdW-DF2": 323.0, "r²SCAN+rVV10": 323.0, "optB88-vdW": 323.0, "RPBE": 323.0}, {"member": "[Cu(Me-amd)]2", "note": "Any metal from the precursor by itself grows at this compound face's rates, though it would soon cover the face, so such growth may be false. As the precursor lands, a ligand already lets go of much of its hold on the metal, so its binding includes that, and its first barriers aren't those of the whole molecule. Whether a search finds such a form is partly chance, and can make similar precursors' binding differ by over 2 eV. The precursor's carbon has no sink in the model's main runs, so any that stays shuts the face, and limits the growth by assumption. A lack of deposition by the precursor alone, or a window's upper end, is therefore no sign that it's stable. In the other limit, if its carbon can also become graphite with no barrier, which may be too easy, the precursor alone first goes on depositing at 400 °C in rev-vdW-DF2. Only bare C atoms and chains become graphite, so any other fragments can jam the face, and delay that by over 100 K. Near or below the simulated amounts of Cu*, Me-amd*, C* and N*, DFT's layers rebuild the face or react, so their saturation is unsure, and a real face may go on reacting.", "rev-vdW-DF2": 398.0, "r²SCAN+rVV10": 373.0, "optB88-vdW": 398.0, "RPBE": 448.0}, {"member": "[Cu(iPr-amd)]2", "note": "With shared crowding, 498 K. Any metal from the precursor by itself grows at this compound face's rates, though it would soon cover the face, so such growth may be false. As the precursor lands, a ligand already lets go of much of its hold on the metal, so its binding includes that, and its first barriers aren't those of the whole molecule. Whether a search finds such a form is partly chance, and can make similar precursors' binding differ by over 2 eV. The precursor's carbon has no sink in the model's main runs, so any that stays shuts the face, and limits the growth by assumption. A lack of deposition by the precursor alone, or a window's upper end, is therefore no sign that it's stable. In the other limit, if its carbon can also become graphite with no barrier, which may be too easy, the precursor alone first goes on depositing at 400 °C in rev-vdW-DF2. Only bare C atoms and chains become graphite, so any other fragments can jam the face, and delay that by over 100 K. Near or below the simulated amounts of Cu*, C* and N*, DFT's layers rebuild the face or react, so their saturation is unsure, and a real face may go on reacting.", "rev-vdW-DF2": 398.0, "r²SCAN+rVV10": 423.0, "optB88-vdW": 398.0, "RPBE": 448.0}], "agreement": {"margin": 25.0, "all methods but RPBE": {"on_each_member's_sign": {"agree": 9, "disagree": 0}, "on_each_pair's_order": {"agree": 21, "disagree": 0, "too_close_to_tell": 15}}, "all methods": {"on_each_member's_sign": {"agree": 9, "disagree": 0}, "on_each_pair's_order": {"agree": 20, "disagree": 0, "too_close_to_tell": 16}}, "r²SCAN+rVV10 against rev-vdW-DF2": {"on_each_member's_sign": {"agree": 9, "disagree": 0}, "on_each_pair's_order": {"agree": 21, "disagree": 0, "too_close_to_tell": 15}, "mean_difference": 0.0, "mean_absolute_difference_as_percent_of_the_mean_size": 1.5, "mean_absolute_difference_in_changes_between_members_as_percent_of_their_mean_size": 19.5}, "optB88-vdW against rev-vdW-DF2": {"on_each_member's_sign": {"agree": 9, "disagree": 0}, "on_each_pair's_order": {"agree": 22, "disagree": 0, "too_close_to_tell": 14}, "mean_difference": 0.0, "mean_absolute_difference_as_percent_of_the_mean_size": 1.5, "mean_absolute_difference_in_changes_between_members_as_percent_of_their_mean_size": 19.5}, "RPBE against rev-vdW-DF2": {"on_each_member's_sign": {"agree": 8, "disagree": 0}, "on_each_pair's_order": {"agree": 15, "disagree": 0, "too_close_to_tell": 13}, "mean_difference": 25.0, "mean_absolute_difference_as_percent_of_the_mean_size": 7.0, "mean_absolute_difference_in_changes_between_members_as_percent_of_their_mean_size": 54.2}}}, {"quantity": "the lowest temperature at which the precursor by itself goes on depositing if its carbon can also become graphite with no barrier, in K", "methods_and_checks": ["Our own mean-field simulations of thermal ALD on one face of the film, every 25 °C from 50 to 650 °C, with rate constants from plane-wave DFT: rev-vdW-DF2's structures and vibrations, and each functional's single points. Doses are 10 Pa of the precursor for 2 s and 100 Pa of each co-reactant for 10 s. optB88-vdW is close kin to rev-vdW-DF2, and RPBE has no dispersion, which can give a molecule a false barrier to landing. The model has only the film's own surface and buries free carbon only where a quantity says so, so it can miss the decomposition that ends a real window. It assumes that by-products never return, so that an uphill cycle can run, that a dose of Si or B limits itself, and that just one layer of a compound film can react in a cycle, and mixes freely. It also assumes that H and a co-reactant's own species don't crowd the precursor's, though in DFT's layers they do. Many windows rest on that, so a note gives rev-vdW-DF2's value with shared crowding where it differs. Each cycle has its own list of steps, whose choice can change a carbon-bearing precursor's growth hundreds of times, and decide whether there is any. A full layer can jam, since a step's products need their whole size in it, which can give a false lack of growth. Growth can be very sensitive to those sizes: making one residue 7% smaller cut one cycle's a hundredfold, and giving fragments that differ only in H their own sizes, in place of one, moved some onsets by over 200 K, in several functionals alike. Growth counts as the film's where it's near its composition, the precursor doesn't go on depositing with its residues, and no one foreign solid stays favoured, with over one atom a nm² of its foreign elements on the face, through all the doses (in unlimited growth, the precursor's) of the last cycle, or of most of the last ones where they swing. One usually is after some dose, so a real film may be impure. Growth doesn't count as self-limited where a longer dose of the precursor, or of a co-reactant with Al or Zn, was found to raise the deposit steeply, to several layers. All four functionals put every checked deposition from a halide, a carbonyl or RuO4 too far uphill, by about half of its enthalpy's mean size, so a lack of growth, or etching, may be false even where they agree. This model missed our pass mark against published processes (70% of each outcome right, and temperatures within 50 K, better than guessing their median and 75% in order). So did an earlier version, whose cases guided its changes. It ran at its own doses, on flat faces, and is fitted to no case, but wasn't built blind to any. Growth counted, self-limited or not, at any temperature that the paper tried, unless one foreign solid stayed favoured. The figures are rev-vdW-DF2's. Its new cases are too few for a pass. Of 6 processes that grew the metal, it grew it in 3, but all of those are just old cases with one more dose. In 6 that grew an oxide or a nitride, it grew no metal, but nothing else either. For 7 precursors, its temperatures of decomposition were a mean 219 K from the published ones (42% of the absolute temperature; +162 K with its sign), or 120 K (23%; +40 K) if their carbon can become graphite, against 85 K for guessing their median. Many of the published ones are only upper bounds, and one is disputed. On the old cases, which are no test of the changes, it grew the metal in 19 of the 24 that did (RPBE in 4, and rev-vdW-DF2 in 2 if every adsorbate crowds every other), and wrongly in 3 of the 11 that didn't. It was off by 78 K (16%; +58 K) in 18 lowest reported temperatures of growth, against 47 K for guessing, and by 267 K (50%; +255 K) in 8 of decomposition, or 126 K (24%; +37 K) with graphite, against 86 K. Temperatures outside 50 to 650 °C count as those ends, and without graphite 9 of the 15 precursors didn't decompose below 650 °C. Most of the processes that grew the metal burn the ligands of Ru, Rh or Ir, and none confirms the model's growth from a chloride, or of a silicide or an aluminide. The model also missed our pass mark on published processes for Co, Cu, Ni, Pt, W and four nitrides, with no silicide or aluminide among them. They were listed beforehand, but the model was then changed after runs on closely related cycles, and a few weren't calculated. In rev-vdW-DF2 it grew the metal in 13 of 15 that did (7 if every adsorbate crowds every other, and 4 in RPBE), though two of those were only a Cu precursor's own decomposition. The count stayed at 13 until more of nitrogen's steps were added, which made it 14, but that came after these results had been seen, so the gain is no test. It grew the metal in just 2 of 12 more that had been set aside as poorer tests. It grew a conducting nitride in 2 of 10 that did, and only from 450 °C. Of 28 that gave an oxide, another nitride or nothing, it wrongly grew the conductor in 11 (4 with that crowding), and nothing in 14. With O₂ or O₃ as the only co-reactant, all 12 processes of Co, Cu, Ni and W really gave oxides, but it gave the metal in 7. It was off by a mean 122 K (23% of the absolute temperature; +89 K with its sign) in 11 lowest reported temperatures of growth, most of all on the nitrides, against 79 K for guessing their median. In 11 temperatures of decomposition, many only bounds and none on Cu or Ni, it was off by 264 K (51%; +264 K), or 135 K (26%; +84 K) with graphite, against 66 K. Those figures count as 650 °C the 2 that didn't grow below that, and the 7 that didn't decompose (1 with graphite)."], "members": [{"member": "Cu(P(CH3)3)(acac)", "note": "No temperature can be given in rev-vdW-DF2, r²SCAN+rVV10, optB88-vdW and RPBE. Any metal from the precursor by itself grows at this compound face's rates, though it would soon cover the face, so such growth may be false. As the precursor lands, a ligand already lets go of much of its hold on the metal, so its binding includes that, and its first barriers aren't those of the whole molecule. Whether a search finds such a form is partly chance, and can make similar precursors' binding differ by over 2 eV. The precursor's carbon has no sink in the model's main runs, so any that stays shuts the face, and limits the growth by assumption. A lack of deposition by the precursor alone, or a window's upper end, is therefore no sign that it's stable. In the other limit, if its carbon can also become graphite with no barrier, which may be too easy, the precursor alone still stops up to 650 °C in rev-vdW-DF2. Other residues, or fragments that don't reach bare C, can still shut the face, so that is no sign of stability either. Near or below the simulated amounts of Cu* and O*, DFT's layers rebuild the face or react, so their saturation is unsure, and a real face may go on reacting."}, {"member": "Cu(P(CH3)3)Cp", "note": "With shared crowding, 648 K. As the precursor lands, a ligand already lets go of much of its hold on the metal, so its binding includes that, and its first barriers aren't those of the whole molecule. Whether a search finds such a form is partly chance, and can make similar precursors' binding differ by over 2 eV. The precursor's carbon has no sink in the model's main runs, so any that stays shuts the face, and limits the growth by assumption. A lack of deposition by the precursor alone, or a window's upper end, is therefore no sign that it's stable. In the other limit, if its carbon can also become graphite with no barrier, which may be too easy, the precursor alone first goes on depositing at 350 °C in rev-vdW-DF2. Only bare C atoms and chains become graphite, so any other fragments can jam the face, and delay that by over 100 K. Near or below the simulated amounts of Cu*, DFT's layers rebuild the face or react, so their saturation is unsure, and a real face may go on reacting.", "rev-vdW-DF2": 623.0, "r²SCAN+rVV10": 673.0, "optB88-vdW": 598.0, "RPBE": 648.0}, {"member": "Cu(acac)2", "note": "No temperature can be given in rev-vdW-DF2, r²SCAN+rVV10, optB88-vdW and RPBE. Any metal from the precursor by itself grows at this compound face's rates, though it would soon cover the face, so such growth may be false. As the precursor lands, a ligand already lets go of much of its hold on the metal, so its binding includes that, and its first barriers aren't those of the whole molecule. Whether a search finds such a form is partly chance, and can make similar precursors' binding differ by over 2 eV. The precursor's carbon has no sink in the model's main runs, so any that stays shuts the face, and limits the growth by assumption. A lack of deposition by the precursor alone, or a window's upper end, is therefore no sign that it's stable. In the other limit, if its carbon can also become graphite with no barrier, which may be too easy, the precursor alone still stops up to 650 °C in rev-vdW-DF2. Other residues, or fragments that don't reach bare C, can still shut the face, so that is no sign of stability either. Near or below the simulated amounts of Cu* and O*, DFT's layers rebuild the face or react, so their saturation is unsure, and a real face may go on reacting."}, {"member": "Cu(dmap)2", "note": "No temperature can be given in rev-vdW-DF2, r²SCAN+rVV10, optB88-vdW and RPBE. As the precursor lands, a ligand already lets go of much of its hold on the metal, so its binding includes that, and its first barriers aren't those of the whole molecule. Whether a search finds such a form is partly chance, and can make similar precursors' binding differ by over 2 eV. The precursor's carbon has no sink in the model's main runs, so any that stays shuts the face, and limits the growth by assumption. A lack of deposition by the precursor alone, or a window's upper end, is therefore no sign that it's stable. In the other limit, if its carbon can also become graphite with no barrier, which may be too easy, the precursor alone still stops up to 650 °C in rev-vdW-DF2. Other residues, or fragments that don't reach bare C, can still shut the face, so that is no sign of stability either. Near or below the simulated amounts of Cu*, dmap* and O*, DFT's layers rebuild the face or react, so their saturation is unsure, and a real face may go on reacting."}, {"member": "Cu(hfac)(cod)", "note": "No temperature can be given in rev-vdW-DF2, r²SCAN+rVV10, optB88-vdW and RPBE. As the precursor lands, a ligand already lets go of much of its hold on the metal, so its binding includes that, and its first barriers aren't those of the whole molecule. Whether a search finds such a form is partly chance, and can make similar precursors' binding differ by over 2 eV. The precursor's carbon has no sink in the model's main runs, so any that stays shuts the face, and limits the growth by assumption. A lack of deposition by the precursor alone, or a window's upper end, is therefore no sign that it's stable. In the other limit, if its carbon can also become graphite with no barrier, which may be too easy, the precursor alone still stops up to 650 °C in rev-vdW-DF2. Other residues, or fragments that don't reach bare C, can still shut the face, so that is no sign of stability either. Near or below the simulated amounts of F*, DFT's layers rebuild the face or react, so their saturation is unsure, and a real face may go on reacting."}, {"member": "Cu(hfac)(vtms)", "note": "No temperature can be given in rev-vdW-DF2, r²SCAN+rVV10, optB88-vdW and RPBE. As the precursor lands, a ligand already lets go of much of its hold on the metal, so its binding includes that, and its first barriers aren't those of the whole molecule. Whether a search finds such a form is partly chance, and can make similar precursors' binding differ by over 2 eV. The precursor's carbon has no sink in the model's main runs, so any that stays shuts the face, and limits the growth by assumption. A lack of deposition by the precursor alone, or a window's upper end, is therefore no sign that it's stable. In the other limit, if its carbon can also become graphite with no barrier, which may be too easy, the precursor alone still stops up to 650 °C in rev-vdW-DF2. Other residues, or fragments that don't reach bare C, can still shut the face, so that is no sign of stability either. Near or below the simulated amounts of F*, DFT's layers rebuild the face or react, so their saturation is unsure, and a real face may go on reacting."}, {"member": "Cu(hfac)2", "note": "No temperature can be given in rev-vdW-DF2, r²SCAN+rVV10, optB88-vdW and RPBE. As the precursor lands, a ligand already lets go of much of its hold on the metal, so its binding includes that, and its first barriers aren't those of the whole molecule. Whether a search finds such a form is partly chance, and can make similar precursors' binding differ by over 2 eV. The precursor's carbon has no sink in the model's main runs, so any that stays shuts the face, and limits the growth by assumption. A lack of deposition by the precursor alone, or a window's upper end, is therefore no sign that it's stable. In the other limit, if its carbon can also become graphite with no barrier, which may be too easy, the precursor alone still stops up to 650 °C in rev-vdW-DF2. Other residues, or fragments that don't reach bare C, can still shut the face, so that is no sign of stability either. Near or below the simulated amounts of F*, DFT's layers rebuild the face or react, so their saturation is unsure, and a real face may go on reacting."}, {"member": "[Cu(Me-amd)]2", "note": "With shared crowding, 523 K. Any metal from the precursor by itself grows at this compound face's rates, though it would soon cover the face, so such growth may be false. As the precursor lands, a ligand already lets go of much of its hold on the metal, so its binding includes that, and its first barriers aren't those of the whole molecule. Whether a search finds such a form is partly chance, and can make similar precursors' binding differ by over 2 eV. The precursor's carbon has no sink in the model's main runs, so any that stays shuts the face, and limits the growth by assumption. A lack of deposition by the precursor alone, or a window's upper end, is therefore no sign that it's stable. In the other limit, if its carbon can also become graphite with no barrier, which may be too easy, the precursor alone first goes on depositing at 400 °C in rev-vdW-DF2. Only bare C atoms and chains become graphite, so any other fragments can jam the face, and delay that by over 100 K. Near or below the simulated amounts of Cu*, Me-amd*, C* and N*, DFT's layers rebuild the face or react, so their saturation is unsure, and a real face may go on reacting.", "rev-vdW-DF2": 673.0, "r²SCAN+rVV10": 723.0, "optB88-vdW": 423.0, "RPBE": 523.0}, {"member": "[Cu(iPr-amd)]2", "note": "With shared crowding, 698 K. Any metal from the precursor by itself grows at this compound face's rates, though it would soon cover the face, so such growth may be false. As the precursor lands, a ligand already lets go of much of its hold on the metal, so its binding includes that, and its first barriers aren't those of the whole molecule. Whether a search finds such a form is partly chance, and can make similar precursors' binding differ by over 2 eV. The precursor's carbon has no sink in the model's main runs, so any that stays shuts the face, and limits the growth by assumption. A lack of deposition by the precursor alone, or a window's upper end, is therefore no sign that it's stable. In the other limit, if its carbon can also become graphite with no barrier, which may be too easy, the precursor alone first goes on depositing at 400 °C in rev-vdW-DF2. Only bare C atoms and chains become graphite, so any other fragments can jam the face, and delay that by over 100 K. Near or below the simulated amounts of Cu*, C* and N*, DFT's layers rebuild the face or react, so their saturation is unsure, and a real face may go on reacting.", "rev-vdW-DF2": 673.0, "r²SCAN+rVV10": 498.0, "optB88-vdW": 723.0, "RPBE": 523.0}], "agreement": {"margin": 25.0, "all methods but RPBE": {"on_each_member's_sign": {"agree": 3, "disagree": 0}, "on_each_pair's_order": {"agree": 0, "disagree": 3}}, "all methods": {"on_each_member's_sign": {"agree": 3, "disagree": 0}, "on_each_pair's_order": {"agree": 0, "disagree": 3}}, "r²SCAN+rVV10 against rev-vdW-DF2": {"on_each_member's_sign": {"agree": 3, "disagree": 0}, "on_each_pair's_order": {"agree": 1, "disagree": 1, "too_close_to_tell": 1}, "mean_difference": -25.0, "mean_absolute_difference_as_percent_of_the_mean_size": 14.0, "mean_absolute_difference_in_changes_between_members_as_percent_of_their_mean_size": 450.0}, "optB88-vdW against rev-vdW-DF2": {"on_each_member's_sign": {"agree": 3, "disagree": 0}, "on_each_pair's_order": {"agree": 1, "disagree": 1, "too_close_to_tell": 1}, "mean_difference": -75.0, "mean_absolute_difference_as_percent_of_the_mean_size": 16.5, "mean_absolute_difference_in_changes_between_members_as_percent_of_their_mean_size": 600.0}, "RPBE against rev-vdW-DF2": {"on_each_member's_sign": {"agree": 3, "disagree": 0}, "on_each_pair's_order": {"agree": 0, "disagree": 2, "too_close_to_tell": 1}, "mean_difference": -91.7, "mean_absolute_difference_as_percent_of_the_mean_size": 16.5, "mean_absolute_difference_in_changes_between_members_as_percent_of_their_mean_size": 350.0}}}, {"quantity": "the width of the film's window of self-limited growth up to 400 °C, in K (25 for each temperature in it)", "methods_and_checks": ["Our own mean-field simulations of thermal ALD on one face of the film, every 25 °C from 50 to 650 °C, with rate constants from plane-wave DFT: rev-vdW-DF2's structures and vibrations, and each functional's single points. Doses are 10 Pa of the precursor for 2 s and 100 Pa of each co-reactant for 10 s. optB88-vdW is close kin to rev-vdW-DF2, and RPBE has no dispersion, which can give a molecule a false barrier to landing. The model has only the film's own surface and buries free carbon only where a quantity says so, so it can miss the decomposition that ends a real window. It assumes that by-products never return, so that an uphill cycle can run, that a dose of Si or B limits itself, and that just one layer of a compound film can react in a cycle, and mixes freely. It also assumes that H and a co-reactant's own species don't crowd the precursor's, though in DFT's layers they do. Many windows rest on that, so a note gives rev-vdW-DF2's value with shared crowding where it differs. Each cycle has its own list of steps, whose choice can change a carbon-bearing precursor's growth hundreds of times, and decide whether there is any. A full layer can jam, since a step's products need their whole size in it, which can give a false lack of growth. Growth can be very sensitive to those sizes: making one residue 7% smaller cut one cycle's a hundredfold, and giving fragments that differ only in H their own sizes, in place of one, moved some onsets by over 200 K, in several functionals alike. Growth counts as the film's where it's near its composition, the precursor doesn't go on depositing with its residues, and no one foreign solid stays favoured, with over one atom a nm² of its foreign elements on the face, through all the doses (in unlimited growth, the precursor's) of the last cycle, or of most of the last ones where they swing. One usually is after some dose, so a real film may be impure. Growth doesn't count as self-limited where a longer dose of the precursor, or of a co-reactant with Al or Zn, was found to raise the deposit steeply, to several layers. All four functionals put every checked deposition from a halide, a carbonyl or RuO4 too far uphill, by about half of its enthalpy's mean size, so a lack of growth, or etching, may be false even where they agree. This model missed our pass mark against published processes (70% of each outcome right, and temperatures within 50 K, better than guessing their median and 75% in order). So did an earlier version, whose cases guided its changes. It ran at its own doses, on flat faces, and is fitted to no case, but wasn't built blind to any. Growth counted, self-limited or not, at any temperature that the paper tried, unless one foreign solid stayed favoured. The figures are rev-vdW-DF2's. Its new cases are too few for a pass. Of 6 processes that grew the metal, it grew it in 3, but all of those are just old cases with one more dose. In 6 that grew an oxide or a nitride, it grew no metal, but nothing else either. For 7 precursors, its temperatures of decomposition were a mean 219 K from the published ones (42% of the absolute temperature; +162 K with its sign), or 120 K (23%; +40 K) if their carbon can become graphite, against 85 K for guessing their median. Many of the published ones are only upper bounds, and one is disputed. On the old cases, which are no test of the changes, it grew the metal in 19 of the 24 that did (RPBE in 4, and rev-vdW-DF2 in 2 if every adsorbate crowds every other), and wrongly in 3 of the 11 that didn't. It was off by 78 K (16%; +58 K) in 18 lowest reported temperatures of growth, against 47 K for guessing, and by 267 K (50%; +255 K) in 8 of decomposition, or 126 K (24%; +37 K) with graphite, against 86 K. Temperatures outside 50 to 650 °C count as those ends, and without graphite 9 of the 15 precursors didn't decompose below 650 °C. Most of the processes that grew the metal burn the ligands of Ru, Rh or Ir, and none confirms the model's growth from a chloride, or of a silicide or an aluminide. The model also missed our pass mark on published processes for Co, Cu, Ni, Pt, W and four nitrides, with no silicide or aluminide among them. They were listed beforehand, but the model was then changed after runs on closely related cycles, and a few weren't calculated. In rev-vdW-DF2 it grew the metal in 13 of 15 that did (7 if every adsorbate crowds every other, and 4 in RPBE), though two of those were only a Cu precursor's own decomposition. The count stayed at 13 until more of nitrogen's steps were added, which made it 14, but that came after these results had been seen, so the gain is no test. It grew the metal in just 2 of 12 more that had been set aside as poorer tests. It grew a conducting nitride in 2 of 10 that did, and only from 450 °C. Of 28 that gave an oxide, another nitride or nothing, it wrongly grew the conductor in 11 (4 with that crowding), and nothing in 14. With O₂ or O₃ as the only co-reactant, all 12 processes of Co, Cu, Ni and W really gave oxides, but it gave the metal in 7. It was off by a mean 122 K (23% of the absolute temperature; +89 K with its sign) in 11 lowest reported temperatures of growth, most of all on the nitrides, against 79 K for guessing their median. In 11 temperatures of decomposition, many only bounds and none on Cu or Ni, it was off by 264 K (51%; +264 K), or 135 K (26%; +84 K) with graphite, against 66 K. Those figures count as 650 °C the 2 that didn't grow below that, and the 7 that didn't decompose (1 with graphite)."], "members": [{"member": "Cu(P(CH3)3)(acac)", "note": "Any metal from the precursor by itself grows at this compound face's rates, though it would soon cover the face, so such growth may be false. As the precursor lands, a ligand already lets go of much of its hold on the metal, so its binding includes that, and its first barriers aren't those of the whole molecule. Whether a search finds such a form is partly chance, and can make similar precursors' binding differ by over 2 eV. The precursor's carbon has no sink in the model's main runs, so any that stays shuts the face, and limits the growth by assumption. A lack of deposition by the precursor alone, or a window's upper end, is therefore no sign that it's stable. In the other limit, if its carbon can also become graphite with no barrier, which may be too easy, the precursor alone still stops up to 650 °C in rev-vdW-DF2. Other residues, or fragments that don't reach bare C, can still shut the face, so that is no sign of stability either. At 300 °C in r²SCAN+rVV10 the cycles don't settle, but swing, and their mean is given. Such swings need the model's uniform layer, and may not be real. Near or below the simulated amounts of Cu* and O*, DFT's layers rebuild the face or react, so their saturation is unsure, and a real face may go on reacting.", "rev-vdW-DF2": 0.0, "r²SCAN+rVV10": 0.0, "optB88-vdW": 0.0, "RPBE": 0.0}, {"member": "Cu(P(CH3)3)Cp", "note": "As the precursor lands, a ligand already lets go of much of its hold on the metal, so its binding includes that, and its first barriers aren't those of the whole molecule. Whether a search finds such a form is partly chance, and can make similar precursors' binding differ by over 2 eV. The precursor's carbon has no sink in the model's main runs, so any that stays shuts the face, and limits the growth by assumption. A lack of deposition by the precursor alone, or a window's upper end, is therefore no sign that it's stable. In the other limit, if its carbon can also become graphite with no barrier, which may be too easy, the precursor alone first goes on depositing at 350 °C in rev-vdW-DF2. Only bare C atoms and chains become graphite, so any other fragments can jam the face, and delay that by over 100 K. In rev-vdW-DF2 at 200 to 400 °C a dose converts or removes nearly all of the main solid in the one layer within reach, so with a deeper reach it might go on. Near or below the simulated amounts of Cu*, DFT's layers rebuild the face or react, so their saturation is unsure, and a real face may go on reacting.", "rev-vdW-DF2": 0.0, "r²SCAN+rVV10": 0.0, "optB88-vdW": 0.0, "RPBE": 0.0}, {"member": "Cu(acac)2", "note": "Any metal from the precursor by itself grows at this compound face's rates, though it would soon cover the face, so such growth may be false. As the precursor lands, a ligand already lets go of much of its hold on the metal, so its binding includes that, and its first barriers aren't those of the whole molecule. Whether a search finds such a form is partly chance, and can make similar precursors' binding differ by over 2 eV. The precursor's carbon has no sink in the model's main runs, so any that stays shuts the face, and limits the growth by assumption. A lack of deposition by the precursor alone, or a window's upper end, is therefore no sign that it's stable. In the other limit, if its carbon can also become graphite with no barrier, which may be too easy, the precursor alone still stops up to 650 °C in rev-vdW-DF2. Other residues, or fragments that don't reach bare C, can still shut the face, so that is no sign of stability either. At 250 °C in r²SCAN+rVV10, where no growth is given, Cu starts to deposit within 200 more cycles, though perhaps not as the pure film. A functional was run so long at one temperature at most, so growth may start late at others too. At 250 and 400 °C in rev-vdW-DF2; 275 to 300 °C in r²SCAN+rVV10; 250 to 275 and 375 to 400 °C in optB88-vdW; 300 and 375 °C in RPBE the cycles don't settle, but swing, and their mean is given. Such swings need the model's uniform layer, and may not be real. Near or below the simulated amounts of Cu* and O*, DFT's layers rebuild the face or react, so their saturation is unsure, and a real face may go on reacting.", "rev-vdW-DF2": 0.0, "r²SCAN+rVV10": 0.0, "optB88-vdW": 0.0, "RPBE": 0.0}, {"member": "Cu(dmap)2", "note": "As the precursor lands, a ligand already lets go of much of its hold on the metal, so its binding includes that, and its first barriers aren't those of the whole molecule. Whether a search finds such a form is partly chance, and can make similar precursors' binding differ by over 2 eV. The precursor's carbon has no sink in the model's main runs, so any that stays shuts the face, and limits the growth by assumption. A lack of deposition by the precursor alone, or a window's upper end, is therefore no sign that it's stable. In the other limit, if its carbon can also become graphite with no barrier, which may be too easy, the precursor alone still stops up to 650 °C in rev-vdW-DF2. Other residues, or fragments that don't reach bare C, can still shut the face, so that is no sign of stability either. Near or below the simulated amounts of Cu*, dmap* and O*, DFT's layers rebuild the face or react, so their saturation is unsure, and a real face may go on reacting.", "rev-vdW-DF2": 0.0, "r²SCAN+rVV10": 0.0, "optB88-vdW": 0.0, "RPBE": 0.0}, {"member": "Cu(hfac)(cod)", "note": "As the precursor lands, a ligand already lets go of much of its hold on the metal, so its binding includes that, and its first barriers aren't those of the whole molecule. Whether a search finds such a form is partly chance, and can make similar precursors' binding differ by over 2 eV. The precursor's carbon has no sink in the model's main runs, so any that stays shuts the face, and limits the growth by assumption. A lack of deposition by the precursor alone, or a window's upper end, is therefore no sign that it's stable. In the other limit, if its carbon can also become graphite with no barrier, which may be too easy, the precursor alone still stops up to 650 °C in rev-vdW-DF2. Other residues, or fragments that don't reach bare C, can still shut the face, so that is no sign of stability either. Near or below the simulated amounts of F*, DFT's layers rebuild the face or react, so their saturation is unsure, and a real face may go on reacting.", "rev-vdW-DF2": 0.0, "r²SCAN+rVV10": 0.0, "optB88-vdW": 0.0, "RPBE": 0.0}, {"member": "Cu(hfac)(vtms)", "note": "As the precursor lands, a ligand already lets go of much of its hold on the metal, so its binding includes that, and its first barriers aren't those of the whole molecule. Whether a search finds such a form is partly chance, and can make similar precursors' binding differ by over 2 eV. The precursor's carbon has no sink in the model's main runs, so any that stays shuts the face, and limits the growth by assumption. A lack of deposition by the precursor alone, or a window's upper end, is therefore no sign that it's stable. In the other limit, if its carbon can also become graphite with no barrier, which may be too easy, the precursor alone still stops up to 650 °C in rev-vdW-DF2. Other residues, or fragments that don't reach bare C, can still shut the face, so that is no sign of stability either. Near or below the simulated amounts of F*, DFT's layers rebuild the face or react, so their saturation is unsure, and a real face may go on reacting.", "rev-vdW-DF2": 0.0, "r²SCAN+rVV10": 0.0, "optB88-vdW": 0.0, "RPBE": 0.0}, {"member": "Cu(hfac)2", "note": "As the precursor lands, a ligand already lets go of much of its hold on the metal, so its binding includes that, and its first barriers aren't those of the whole molecule. Whether a search finds such a form is partly chance, and can make similar precursors' binding differ by over 2 eV. The precursor's carbon has no sink in the model's main runs, so any that stays shuts the face, and limits the growth by assumption. A lack of deposition by the precursor alone, or a window's upper end, is therefore no sign that it's stable. In the other limit, if its carbon can also become graphite with no barrier, which may be too easy, the precursor alone still stops up to 650 °C in rev-vdW-DF2. Other residues, or fragments that don't reach bare C, can still shut the face, so that is no sign of stability either. Near or below the simulated amounts of F*, DFT's layers rebuild the face or react, so their saturation is unsure, and a real face may go on reacting.", "rev-vdW-DF2": 0.0, "r²SCAN+rVV10": 0.0, "optB88-vdW": 0.0, "RPBE": 0.0}, {"member": "[Cu(Me-amd)]2", "note": "Any metal from the precursor by itself grows at this compound face's rates, though it would soon cover the face, so such growth may be false. As the precursor lands, a ligand already lets go of much of its hold on the metal, so its binding includes that, and its first barriers aren't those of the whole molecule. Whether a search finds such a form is partly chance, and can make similar precursors' binding differ by over 2 eV. The precursor's carbon has no sink in the model's main runs, so any that stays shuts the face, and limits the growth by assumption. A lack of deposition by the precursor alone, or a window's upper end, is therefore no sign that it's stable. In the other limit, if its carbon can also become graphite with no barrier, which may be too easy, the precursor alone first goes on depositing at 400 °C in rev-vdW-DF2. Only bare C atoms and chains become graphite, so any other fragments can jam the face, and delay that by over 100 K. Growth counts as self-limited at 300 °C in RPBE, though it's unlimited at a lower temperature. Only thresholds tell the two apart, so it may still rise in step with the dose. At 100 °C in rev-vdW-DF2, where no growth is given, Cu starts to deposit within 200 more cycles, though perhaps not as the pure film. A functional was run so long at one temperature at most, so growth may start late at others too. At 325 °C in rev-vdW-DF2; 250 °C in optB88-vdW the cycles don't settle, but swing, and their mean is given. Such swings need the model's uniform layer, and may not be real. In rev-vdW-DF2 at 300 to 350 and 400 °C a dose converts or removes nearly all of the main solid in the one layer within reach, so with a deeper reach it might go on. Near or below the simulated amounts of Cu*, Me-amd*, C* and N*, DFT's layers rebuild the face or react, so their saturation is unsure, and a real face may go on reacting.", "rev-vdW-DF2": 0.0, "r²SCAN+rVV10": 0.0, "optB88-vdW": 0.0, "RPBE": 0.0}, {"member": "[Cu(iPr-amd)]2", "note": "Any metal from the precursor by itself grows at this compound face's rates, though it would soon cover the face, so such growth may be false. As the precursor lands, a ligand already lets go of much of its hold on the metal, so its binding includes that, and its first barriers aren't those of the whole molecule. Whether a search finds such a form is partly chance, and can make similar precursors' binding differ by over 2 eV. The precursor's carbon has no sink in the model's main runs, so any that stays shuts the face, and limits the growth by assumption. A lack of deposition by the precursor alone, or a window's upper end, is therefore no sign that it's stable. In the other limit, if its carbon can also become graphite with no barrier, which may be too easy, the precursor alone first goes on depositing at 400 °C in rev-vdW-DF2. Only bare C atoms and chains become graphite, so any other fragments can jam the face, and delay that by over 100 K. Growth counts as self-limited at 275 °C in RPBE, though it's unlimited at a lower temperature. Only thresholds tell the two apart, so it may still rise in step with the dose. At 225 and 300 °C in rev-vdW-DF2 the cycles don't settle, but swing, and their mean is given. Such swings need the model's uniform layer, and may not be real. In rev-vdW-DF2 at 300 and 350 to 400 °C a dose converts or removes nearly all of the main solid in the one layer within reach, so with a deeper reach it might go on. Near or below the simulated amounts of Cu*, C* and N*, DFT's layers rebuild the face or react, so their saturation is unsure, and a real face may go on reacting.", "rev-vdW-DF2": 0.0, "r²SCAN+rVV10": 0.0, "optB88-vdW": 0.0, "RPBE": 0.0}, {"member": "[CuCl]3", "note": "For this halide the functionals may err downhill. rev-vdW-DF2's enthalpy of 1/4 [CuCl]4(g) → Cu(s) + 1/2 Cl2(g) at 25 °C is 0.72 eV, 28% under ωB97M-V's 1.00 (which uses the metal's measured sublimation), and optB88-vdW's is near it. So their growth, above all by the precursor alone, may be false or begin too cold. Any metal from the precursor by itself grows at this compound face's rates, though it would soon cover the face, so such growth may be false. In rev-vdW-DF2 CuCl's dose is over 10,000 times its vapour pressure at 50 °C, so it would probably just condense there. The model doesn't let it, so any growth there may be false. At 225 °C in r²SCAN+rVV10 the cycles don't settle, but swing, and their mean is given. Such swings need the model's uniform layer, and may not be real. In rev-vdW-DF2 at 200 to 400 °C a dose converts or removes nearly all of the main solid in the one layer within reach, so with a deeper reach it might go on. Near or below the simulated amounts of Cu*, C* and Cl*, DFT's layers rebuild the face or react, so their saturation is unsure, and a real face may go on reacting.", "rev-vdW-DF2": 0.0, "r²SCAN+rVV10": 0.0, "optB88-vdW": 0.0, "RPBE": 0.0}, {"member": "[CuI]3", "note": "For this halide the functionals may err downhill. rev-vdW-DF2's enthalpy of 1/4 [CuI]4(g) → Cu(s) + 1/2 I2(g) at 25 °C is 0.16 eV, 62% under ωB97M-V's 0.42 (which uses the metal's measured sublimation), and optB88-vdW's is near it. So their growth, above all by the precursor alone, may be false or begin too cold. Any metal from the precursor by itself grows at this compound face's rates, though it would soon cover the face, so such growth may be false. In rev-vdW-DF2 CuI's dose is over 10,000 times its vapour pressure at 50 to 175 °C, so it would probably just condense there. The model doesn't let it, so any growth there may be false. Near or below the simulated amounts of Cu* and I*, DFT's layers rebuild the face or react, so their saturation is unsure, and a real face may go on reacting.", "rev-vdW-DF2": 0.0, "r²SCAN+rVV10": 0.0, "optB88-vdW": 0.0, "RPBE": 0.0}], "agreement": {"margin": 25.0, "all methods but RPBE": {"on_each_member's_sign": {"agree": 0, "disagree": 0, "too_close_to_tell": 11}, "on_each_pair's_order": {"agree": 0, "disagree": 0, "too_close_to_tell": 55}}, "all methods": {"on_each_member's_sign": {"agree": 0, "disagree": 0, "too_close_to_tell": 11}, "on_each_pair's_order": {"agree": 0, "disagree": 0, "too_close_to_tell": 55}}, "r²SCAN+rVV10 against rev-vdW-DF2": {"on_each_member's_sign": {"agree": 0, "disagree": 0, "too_close_to_tell": 11}, "on_each_pair's_order": {"agree": 0, "disagree": 0, "too_close_to_tell": 55}, "mean_difference": 0.0, "mean_absolute_difference_as_percent_of_the_mean_size": null, "mean_absolute_difference_in_changes_between_members_as_percent_of_their_mean_size": null}, "optB88-vdW against rev-vdW-DF2": {"on_each_member's_sign": {"agree": 0, "disagree": 0, "too_close_to_tell": 11}, "on_each_pair's_order": {"agree": 0, "disagree": 0, "too_close_to_tell": 55}, "mean_difference": 0.0, "mean_absolute_difference_as_percent_of_the_mean_size": null, "mean_absolute_difference_in_changes_between_members_as_percent_of_their_mean_size": null}, "RPBE against rev-vdW-DF2": {"on_each_member's_sign": {"agree": 0, "disagree": 0, "too_close_to_tell": 11}, "on_each_pair's_order": {"agree": 0, "disagree": 0, "too_close_to_tell": 55}, "mean_difference": 0.0, "mean_absolute_difference_as_percent_of_the_mean_size": null, "mean_absolute_difference_in_changes_between_members_as_percent_of_their_mean_size": null}}}]}